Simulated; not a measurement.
{"property": "energy of slip along a plane", "host": "TiO2", "host_structure": "rutile-type", "slip": "slip by [1 0 0] on (0 0 1)", "series": ["The slip by [1 0 0] on (0 0 1) in rutile-type crystals", "Slip in rutile-type TiO2"], "definition": "It's the generalised stacking-fault energy: the excess over the perfect crystal, for each unit of area, as the crystal above a plane slips on that below. Its highest value is the unstable fault energy, and isn't a dislocation's Peierls barrier. On the straight path the atoms and the cell relax only along the normal. Its second half mirrors its first. On the free path they also relax sideways, at right angles to the vector. No atom relaxes along the vector, and the plane keeps its smallest cell, so a lower route may exist. This slip was chosen for its wide gap and short vector, and needn't be one that the crystal uses. Where the plane has unlike gaps between its layers of atoms, the curve is for one of them, which the structure shows.", "method": "r²SCAN, with plane waves and PAW, in a leaning periodic cell of 42 atoms with no vacuum, and one slip plane in its 21 Å. The learned potential PET-MAD mapped 187 shifts, up to 1.6 Å to either side of the straight path. Its lowest route gave the free path's starts. The plane waves faded out smoothly about a cutoff of 540 eV, with Gaussian smearing of 0.05 eV, and energies are taken to zero width. It was relaxed on 6×6×1 k-points, and its energy is on 10×10×1. The DFT code's search for lower electronic states ran on each final structure, and included magnetic ones. HSE06, PBEsol and LDA repeated the highest points as single points on r²SCAN's structures, at 510, 510 and 510 eV. The structures were scaled by 0.998 for PBEsol and 0.990 for LDA, which brings the pure host to that functional's own volume. HSE06 took the coarser mesh, and its energies add r²SCAN's change from that to the finer one. There is no spin–orbit coupling, and no vibration or temperature. Neighbours are listed out to 2.38 Å, or to 1.22 times the nearest one's distance if that is more.", "known_errors": "The energy of slip hasn't been checked against measurements. Cells half as long again moved six curves' tops by 0.3% on average. A search on a wider grid, with about four times the points, found no lower unbroken path for any of 20 curves drawn at random.", "doubts": ["Some of these results are doubtful; see the notes after them."], "geometry_r2SCAN": {"vector_in_the_printed_cells_ang": [-4.596, 0.0, 0.0], "its_length_ang": 4.596, "gap_between_the_atomic_planes_ang": 1.477}, "straight_path": {"highest_energy_mJ_per_m2": {"r2SCAN": 3381, "HSE06": 3252, "PBEsol": 3175, "LDA": 3736}, "agreement": "The methods agree on the sign. They span 561, or 17% of their mean size.", "its_share_of_the_vector": 0.5, "steepest_slope_r2SCAN_GPa": 24.41, "curve_r2SCAN": {"share_of_the_vector": [0.062, 0.125, 0.188, 0.25, 0.312, 0.375, 0.438, 0.5], "energy_mJ_per_m2": [334, 942, 1581, 2259, 2925, 3273, 3361, 3381], "restoring_stress_GPa": [19.21, 21.96, 22.74, 24.29, 20.1, 5.52, 1.49, 0.0], "expansion_along_the_normal_ang": [0.06, 0.22, 0.38, 0.53, 0.77, 1.37, 1.74, 1.86], "gap_on_the_mesh_eV": [2.31, 2.4, 2.42, 2.43, 2.46, 2.49, 2.5, 2.5], "shortest_distance_across_the_plane_ang": ["O–Ti 1.93", "O–Ti 1.97", "O–Ti 2.03", "Ti–O 2.14", "O–O 2.36", "O–O 2.73", "O–O 3.01", "O–O 3.10"]}, "at_the_highest_point_r2SCAN": {"on_the_coarser_mesh_mJ_per_m2": 3381, "nearest_inequivalent_atoms": [{"element": "Ti", "height_ang": -2.04, "neighbours_ang": "2 O at 1.759, 2 O at 2.008", "bader_charge_e": 2.23}, {"element": "O", "height_ang": -1.7, "neighbours_ang": "1 Ti at 1.781, 1 Ti at 2.008", "bader_charge_e": -1.14}, {"element": "O", "height_ang": 1.36, "neighbours_ang": "1 Ti at 1.781, 1 Ti at 2.008", "bader_charge_e": -1.14}, {"element": "Ti", "height_ang": 1.7, "neighbours_ang": "2 O at 1.759, 2 O at 2.008", "bader_charge_e": 2.23}, {"element": "Ti", "height_ang": 2.61, "neighbours_ang": "2 O at 1.781, 2 O at 2.003, 2 O at 2.184", "bader_charge_e": 2.32}, {"element": "O", "height_ang": 2.92, "neighbours_ang": "1 Ti at 1.759, 1 Ti at 2.003, 1 Ti at 2.108", "bader_charge_e": -1.13}], "cell_ang": [[4.596, 0.0, 0.0], [0.0, 4.596, 0.0], [-2.298, 0.0, 22.532]], "atoms_ang": ["Ti 2.298 2.298 -0.184", "O 3.698 0.898 -0.322", "O 0.898 3.698 -0.322", "Ti 0.000 0.000 1.032", "O 3.196 3.196 1.182", "O 1.400 1.400 1.182", "Ti 2.298 2.298 2.832", "O 3.698 0.898 2.647", "O 0.898 3.698 2.647", "Ti 0.000 0.000 3.958", "O 3.196 3.196 4.169", "O 1.400 1.400 4.169", "Ti 2.298 2.298 5.946", "O 3.698 0.898 5.641", "O 0.898 3.698 5.641", "Ti 0.000 0.000 6.859", "O 3.196 3.196 7.194", "O 1.400 1.400 7.194", "Ti 0.000 2.298 10.594", "O 1.400 0.898 10.258", "O 3.196 3.698 10.258", "Ti 2.298 0.000 11.507", "O 0.898 3.196 11.811", "O -0.898 1.400 11.811", "Ti 0.000 2.298 13.494", "O 1.400 0.898 13.284", "O 3.196 3.698 13.284", "Ti 2.298 0.000 14.621", "O 0.898 3.196 14.805", "O -0.898 1.400 14.805", "Ti 0.000 2.298 16.421", "O 1.400 0.898 16.271", "O -1.400 3.698 16.271", "Ti 2.298 0.000 17.637", "O 0.898 3.196 17.775", "O -0.898 1.400 17.775", "Ti 0.000 2.298 19.371", "O 1.400 0.898 19.243", "O -1.400 3.698 19.243", "Ti 2.298 0.000 20.613", "O 0.898 3.196 20.742", "O -0.898 1.400 20.742"]}}, "free_path": "It leapt 1.7 Å sideways between two points, past a ridge that wasn't calculated, so it gives no barrier.", "perfect_crystal_r2SCAN": {"space_group": "P4_2/mnm (136)", "unstrained_cell_to_which_the_indices_refer": {"a_ang": 4.596, "b_ang": 4.596, "c_ang": 2.953, "alpha": 90.0, "beta": 90.0, "gamma": 90.0}, "bulk_modulus_at_fixed_shape_and_sites_GPa": 252, "unstrained_gap_eV": 2.22, "atoms": [{"element": "Ti", "neighbours_ang": "4 O at 1.947, 2 O at 1.980", "bader_charge_e": 2.38}, {"element": "O", "neighbours_ang": "2 Ti at 1.947, 1 Ti at 1.980", "bader_charge_e": -1.19}]}, "notes_on_the_results": {"doubts": ["Bonds far from the fault changed by up to 0.09 Å (5%), so the crystal is soft or unstable, and the energy depends on the cell's height.", "On the straight path the crystal came apart at 0.44 and 0.50 of the vector, so the energy there is that of two constrained faces, and no barrier to slip."]}, "run_times": ["r²SCAN relaxation of the perfect crystal, in the DFT code (6 atoms): 18 s on 8 vCPUs (AMD EPYC).", "a search of paths of slip on the learned potential PET-MAD (24 atoms): 73 s on 16 vCPUs (Intel Xeon).", "r²SCAN single points of the perfect crystal, in the DFT code (42 atoms): 67 s on 8 vCPUs (AMD EPYC).", "r²SCAN relaxations and single points along a slip, in the DFT code, 23 runs (42 atoms): 231 to 1,829 s each on 16 vCPUs (AMD EPYC, Intel Xeon).", "HSE06 single points on r²SCAN's structures, in the DFT code (42 atoms): 1,154 s on 16 vCPUs (AMD EPYC).", "PBEsol search for the perfect crystal's volume, in the DFT code (6 atoms): 9 s on 8 vCPUs (Intel Xeon).", "PBEsol single points on r²SCAN's structures, in the DFT code (42 atoms): 173 s on 16 vCPUs (AMD EPYC).", "LDA search for the perfect crystal's volume, in the DFT code (6 atoms): 8 s on 8 vCPUs (Intel Xeon).", "LDA single points on r²SCAN's structures, in the DFT code (42 atoms): 192 s on 16 vCPUs (AMD EPYC)."]}